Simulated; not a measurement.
{"series": "Thermal ALD from Ti(N(CH3)2)2Cl2 and Al(CH3)3", "what_changes": "the film or its face", "about": "These values are gathered from the members' own records, and the series may have further members that aren't given here. A pair of members is compared in the methods that have both. The methods disagree on it if two put it in opposite orders, each by more than any stated margin, and it's otherwise too close to tell if one is within that margin. Signs are counted likewise. A percentage is null where the mean size is within the margin. Agreement between methods doesn't show that they're right.", "quantities": [{"quantity": "the lowest temperature at which the precursor by itself goes on depositing its metal, or a carbide, nitride, oxide or phosphide of it, in K", "methods_and_checks": ["Our own mean-field simulations of thermal ALD on one face of the film, every 25 °C from 50 to 650 °C, with rate constants from plane-wave DFT: rev-vdW-DF2's structures and vibrations, and each functional's single points. Doses are 10 Pa of the precursor for 2 s and 100 Pa of each co-reactant for 10 s. optB88-vdW is close kin to rev-vdW-DF2, and RPBE has no dispersion, which can give a molecule a false barrier to landing. The model has only the film's own surface and buries free carbon only where a quantity says so, so it can miss the decomposition that ends a real window. It assumes that by-products never return, so that an uphill cycle can run, that a dose of Si or B limits itself, and that just one layer of a compound film can react in a cycle, and mixes freely. It also assumes that H and a co-reactant's own species don't crowd the precursor's, though in DFT's layers they do. Many windows rest on that, so a note gives rev-vdW-DF2's value with shared crowding where it differs. Each cycle has its own list of steps, whose choice can change a carbon-bearing precursor's growth hundreds of times, and decide whether there is any. A full layer can jam, since a step's products need their whole size in it, which can give a false lack of growth. Growth can be very sensitive to those sizes: making one residue 7% smaller cut one cycle's a hundredfold, and giving fragments that differ only in H their own sizes, in place of one, moved some onsets by over 200 K, in several functionals alike. Growth counts as the film's where it's near its composition, the precursor doesn't go on depositing with its residues, and no one foreign solid stays favoured, with over one atom a nm² of its foreign elements on the face, through all the doses (in unlimited growth, the precursor's) of the last cycle, or of most of the last ones where they swing. One usually is after some dose, so a real film may be impure. Growth doesn't count as self-limited where a longer dose of the precursor, or of a co-reactant with Al or Zn, was found to raise the deposit steeply, to several layers. All four functionals put every checked deposition from a halide, a carbonyl or RuO4 too far uphill, by about half of its enthalpy's mean size, so a lack of growth, or etching, may be false even where they agree. This model missed our pass mark against published processes (70% of each outcome right, and temperatures within 50 K, better than guessing their median and 75% in order). So did an earlier version, whose cases guided its changes. It ran at its own doses, on flat faces, and is fitted to no case, but wasn't built blind to any. Growth counted, self-limited or not, at any temperature that the paper tried, unless one foreign solid stayed favoured. The figures are rev-vdW-DF2's. Its new cases are too few for a pass. Of 6 processes that grew the metal, it grew it in 3, but all of those are just old cases with one more dose. In 6 that grew an oxide or a nitride, it grew no metal, but nothing else either. For 7 precursors, its temperatures of decomposition were a mean 219 K from the published ones (42% of the absolute temperature; +162 K with its sign), or 120 K (23%; +40 K) if their carbon can become graphite, against 85 K for guessing their median. Many of the published ones are only upper bounds, and one is disputed. On the old cases, which are no test of the changes, it grew the metal in 19 of the 24 that did (RPBE in 4, and rev-vdW-DF2 in 2 if every adsorbate crowds every other), and wrongly in 3 of the 11 that didn't. It was off by 78 K (16%; +58 K) in 18 lowest reported temperatures of growth, against 47 K for guessing, and by 267 K (50%; +255 K) in 8 of decomposition, or 126 K (24%; +37 K) with graphite, against 86 K. Temperatures outside 50 to 650 °C count as those ends, and without graphite 9 of the 15 precursors didn't decompose below 650 °C. Most of the processes that grew the metal burn the ligands of Ru, Rh or Ir, and none confirms the model's growth from a chloride, or of a silicide or an aluminide. The model also missed our pass mark on published processes for Co, Cu, Ni, Pt, W and four nitrides, with no silicide or aluminide among them. They were listed beforehand, but the model was then changed after runs on closely related cycles, and a few weren't calculated. In rev-vdW-DF2 it grew the metal in 13 of 15 that did (7 if every adsorbate crowds every other, and 4 in RPBE), though two of those were only a Cu precursor's own decomposition. The count stayed at 13 until more of nitrogen's steps were added, which made it 14, but that came after these results had been seen, so the gain is no test. It grew the metal in just 2 of 12 more that had been set aside as poorer tests. It grew a conducting nitride in 2 of 10 that did, and only from 450 °C. Of 28 that gave an oxide, another nitride or nothing, it wrongly grew the conductor in 11 (4 with that crowding), and nothing in 14. With O₂ or O₃ as the only co-reactant, all 12 processes of Co, Cu, Ni and W really gave oxides, but it gave the metal in 7. It was off by a mean 122 K (23% of the absolute temperature; +89 K with its sign) in 11 lowest reported temperatures of growth, most of all on the nitrides, against 79 K for guessing their median. In 11 temperatures of decomposition, many only bounds and none on Cu or Ni, it was off by 264 K (51%; +264 K), or 135 K (26%; +84 K) with graphite, against 66 K. Those figures count as 650 °C the 2 that didn't grow below that, and the 7 that didn't decompose (1 with graphite)."], "members": [{"member": "Al₃Ti(110)", "note": "No temperature can be given in RPBE. Any metal from the precursor by itself grows at this compound face's rates, though it would soon cover the face, so such growth may be false. The precursor's carbon has no sink in the model's main runs, so any that stays shuts the face, and limits the growth by assumption. A lack of deposition by the precursor alone, or a window's upper end, is therefore no sign that it's stable. In the other limit, if its carbon can also become graphite with no barrier, which may be too easy, the precursor alone first goes on depositing at 300 °C in rev-vdW-DF2. Only bare C atoms and chains become graphite, so any other fragments can jam the face, and delay that by over 100 K. Near or below the simulated amounts of C*, DFT's layers rebuild the face or react, so their saturation is unsure, and a real face may go on reacting.", "rev-vdW-DF2": 598.0, "r²SCAN+rVV10": 623.0, "optB88-vdW": 598.0}, {"member": "γ-TiAl(110)", "note": "No temperature can be given in r²SCAN+rVV10 and RPBE. With shared crowding, 648 K. Any metal from the precursor by itself grows at this compound face's rates, though it would soon cover the face, so such growth may be false. The precursor's carbon has no sink in the model's main runs, so any that stays shuts the face, and limits the growth by assumption. A lack of deposition by the precursor alone, or a window's upper end, is therefore no sign that it's stable. In the other limit, if its carbon can also become graphite with no barrier, which may be too easy, the precursor alone first goes on depositing at 400 °C in rev-vdW-DF2. Only bare C atoms and chains become graphite, so any other fragments can jam the face, and delay that by over 100 K. Near or below the simulated amounts of C*, DFT's layers rebuild the face or react, so their saturation is unsure, and a real face may go on reacting.", "rev-vdW-DF2": 873.0, "optB88-vdW": 773.0}], "agreement": {"margin": 25.0, "all methods": {"on_each_member's_sign": {"agree": 2, "disagree": 0}, "on_each_pair's_order": {"agree": 1, "disagree": 0}}, "optB88-vdW against rev-vdW-DF2": {"on_each_member's_sign": {"agree": 2, "disagree": 0}, "on_each_pair's_order": {"agree": 1, "disagree": 0}, "mean_difference": -50.0, "mean_absolute_difference_as_percent_of_the_mean_size": 6.8, "mean_absolute_difference_in_changes_between_members_as_percent_of_their_mean_size": 36.4}}}, {"quantity": "the lowest temperature at which one dose of the precursor by itself leaves a C atom a nm² in broken ligands, in K", "methods_and_checks": ["Our own mean-field simulations of thermal ALD on one face of the film, every 25 °C from 50 to 650 °C, with rate constants from plane-wave DFT: rev-vdW-DF2's structures and vibrations, and each functional's single points. Doses are 10 Pa of the precursor for 2 s and 100 Pa of each co-reactant for 10 s. optB88-vdW is close kin to rev-vdW-DF2, and RPBE has no dispersion, which can give a molecule a false barrier to landing. The model has only the film's own surface and buries free carbon only where a quantity says so, so it can miss the decomposition that ends a real window. It assumes that by-products never return, so that an uphill cycle can run, that a dose of Si or B limits itself, and that just one layer of a compound film can react in a cycle, and mixes freely. It also assumes that H and a co-reactant's own species don't crowd the precursor's, though in DFT's layers they do. Many windows rest on that, so a note gives rev-vdW-DF2's value with shared crowding where it differs. Each cycle has its own list of steps, whose choice can change a carbon-bearing precursor's growth hundreds of times, and decide whether there is any. A full layer can jam, since a step's products need their whole size in it, which can give a false lack of growth. Growth can be very sensitive to those sizes: making one residue 7% smaller cut one cycle's a hundredfold, and giving fragments that differ only in H their own sizes, in place of one, moved some onsets by over 200 K, in several functionals alike. Growth counts as the film's where it's near its composition, the precursor doesn't go on depositing with its residues, and no one foreign solid stays favoured, with over one atom a nm² of its foreign elements on the face, through all the doses (in unlimited growth, the precursor's) of the last cycle, or of most of the last ones where they swing. One usually is after some dose, so a real film may be impure. Growth doesn't count as self-limited where a longer dose of the precursor, or of a co-reactant with Al or Zn, was found to raise the deposit steeply, to several layers. All four functionals put every checked deposition from a halide, a carbonyl or RuO4 too far uphill, by about half of its enthalpy's mean size, so a lack of growth, or etching, may be false even where they agree. This model missed our pass mark against published processes (70% of each outcome right, and temperatures within 50 K, better than guessing their median and 75% in order). So did an earlier version, whose cases guided its changes. It ran at its own doses, on flat faces, and is fitted to no case, but wasn't built blind to any. Growth counted, self-limited or not, at any temperature that the paper tried, unless one foreign solid stayed favoured. The figures are rev-vdW-DF2's. Its new cases are too few for a pass. Of 6 processes that grew the metal, it grew it in 3, but all of those are just old cases with one more dose. In 6 that grew an oxide or a nitride, it grew no metal, but nothing else either. For 7 precursors, its temperatures of decomposition were a mean 219 K from the published ones (42% of the absolute temperature; +162 K with its sign), or 120 K (23%; +40 K) if their carbon can become graphite, against 85 K for guessing their median. Many of the published ones are only upper bounds, and one is disputed. On the old cases, which are no test of the changes, it grew the metal in 19 of the 24 that did (RPBE in 4, and rev-vdW-DF2 in 2 if every adsorbate crowds every other), and wrongly in 3 of the 11 that didn't. It was off by 78 K (16%; +58 K) in 18 lowest reported temperatures of growth, against 47 K for guessing, and by 267 K (50%; +255 K) in 8 of decomposition, or 126 K (24%; +37 K) with graphite, against 86 K. Temperatures outside 50 to 650 °C count as those ends, and without graphite 9 of the 15 precursors didn't decompose below 650 °C. Most of the processes that grew the metal burn the ligands of Ru, Rh or Ir, and none confirms the model's growth from a chloride, or of a silicide or an aluminide. The model also missed our pass mark on published processes for Co, Cu, Ni, Pt, W and four nitrides, with no silicide or aluminide among them. They were listed beforehand, but the model was then changed after runs on closely related cycles, and a few weren't calculated. In rev-vdW-DF2 it grew the metal in 13 of 15 that did (7 if every adsorbate crowds every other, and 4 in RPBE), though two of those were only a Cu precursor's own decomposition. The count stayed at 13 until more of nitrogen's steps were added, which made it 14, but that came after these results had been seen, so the gain is no test. It grew the metal in just 2 of 12 more that had been set aside as poorer tests. It grew a conducting nitride in 2 of 10 that did, and only from 450 °C. Of 28 that gave an oxide, another nitride or nothing, it wrongly grew the conductor in 11 (4 with that crowding), and nothing in 14. With O₂ or O₃ as the only co-reactant, all 12 processes of Co, Cu, Ni and W really gave oxides, but it gave the metal in 7. It was off by a mean 122 K (23% of the absolute temperature; +89 K with its sign) in 11 lowest reported temperatures of growth, most of all on the nitrides, against 79 K for guessing their median. In 11 temperatures of decomposition, many only bounds and none on Cu or Ni, it was off by 264 K (51%; +264 K), or 135 K (26%; +84 K) with graphite, against 66 K. Those figures count as 650 °C the 2 that didn't grow below that, and the 7 that didn't decompose (1 with graphite)."], "members": [{"member": "Al₃Ti(110)", "note": "None up to 923 K in RPBE. Perhaps lower in rev-vdW-DF2, r²SCAN+rVV10 and optB88-vdW. With shared crowding, 398 K. Any metal from the precursor by itself grows at this compound face's rates, though it would soon cover the face, so such growth may be false. The precursor's carbon has no sink in the model's main runs, so any that stays shuts the face, and limits the growth by assumption. A lack of deposition by the precursor alone, or a window's upper end, is therefore no sign that it's stable. In the other limit, if its carbon can also become graphite with no barrier, which may be too easy, the precursor alone first goes on depositing at 300 °C in rev-vdW-DF2. Only bare C atoms and chains become graphite, so any other fragments can jam the face, and delay that by over 100 K. Near or below the simulated amounts of C*, DFT's layers rebuild the face or react, so their saturation is unsure, and a real face may go on reacting.", "rev-vdW-DF2": 323.0, "r²SCAN+rVV10": 323.0, "optB88-vdW": 323.0}, {"member": "γ-TiAl(110)", "note": "None up to 923 K in RPBE. Perhaps lower in rev-vdW-DF2, r²SCAN+rVV10 and optB88-vdW. Any metal from the precursor by itself grows at this compound face's rates, though it would soon cover the face, so such growth may be false. The precursor's carbon has no sink in the model's main runs, so any that stays shuts the face, and limits the growth by assumption. A lack of deposition by the precursor alone, or a window's upper end, is therefore no sign that it's stable. In the other limit, if its carbon can also become graphite with no barrier, which may be too easy, the precursor alone first goes on depositing at 400 °C in rev-vdW-DF2. Only bare C atoms and chains become graphite, so any other fragments can jam the face, and delay that by over 100 K. Near or below the simulated amounts of C*, DFT's layers rebuild the face or react, so their saturation is unsure, and a real face may go on reacting.", "rev-vdW-DF2": 323.0, "r²SCAN+rVV10": 323.0, "optB88-vdW": 323.0}], "agreement": {"margin": 25.0, "all methods": {"on_each_member's_sign": {"agree": 2, "disagree": 0}, "on_each_pair's_order": {"agree": 0, "disagree": 0, "too_close_to_tell": 1}}, "r²SCAN+rVV10 against rev-vdW-DF2": {"on_each_member's_sign": {"agree": 2, "disagree": 0}, "on_each_pair's_order": {"agree": 0, "disagree": 0, "too_close_to_tell": 1}, "mean_difference": 0.0, "mean_absolute_difference_as_percent_of_the_mean_size": 0.0, "mean_absolute_difference_in_changes_between_members_as_percent_of_their_mean_size": null}, "optB88-vdW against rev-vdW-DF2": {"on_each_member's_sign": {"agree": 2, "disagree": 0}, "on_each_pair's_order": {"agree": 0, "disagree": 0, "too_close_to_tell": 1}, "mean_difference": 0.0, "mean_absolute_difference_as_percent_of_the_mean_size": 0.0, "mean_absolute_difference_in_changes_between_members_as_percent_of_their_mean_size": null}}}, {"quantity": "the lowest temperature at which the precursor by itself goes on depositing if its carbon can also become graphite with no barrier, in K", "methods_and_checks": ["Our own mean-field simulations of thermal ALD on one face of the film, every 25 °C from 50 to 650 °C, with rate constants from plane-wave DFT: rev-vdW-DF2's structures and vibrations, and each functional's single points. Doses are 10 Pa of the precursor for 2 s and 100 Pa of each co-reactant for 10 s. optB88-vdW is close kin to rev-vdW-DF2, and RPBE has no dispersion, which can give a molecule a false barrier to landing. The model has only the film's own surface and buries free carbon only where a quantity says so, so it can miss the decomposition that ends a real window. It assumes that by-products never return, so that an uphill cycle can run, that a dose of Si or B limits itself, and that just one layer of a compound film can react in a cycle, and mixes freely. It also assumes that H and a co-reactant's own species don't crowd the precursor's, though in DFT's layers they do. Many windows rest on that, so a note gives rev-vdW-DF2's value with shared crowding where it differs. Each cycle has its own list of steps, whose choice can change a carbon-bearing precursor's growth hundreds of times, and decide whether there is any. A full layer can jam, since a step's products need their whole size in it, which can give a false lack of growth. Growth can be very sensitive to those sizes: making one residue 7% smaller cut one cycle's a hundredfold, and giving fragments that differ only in H their own sizes, in place of one, moved some onsets by over 200 K, in several functionals alike. Growth counts as the film's where it's near its composition, the precursor doesn't go on depositing with its residues, and no one foreign solid stays favoured, with over one atom a nm² of its foreign elements on the face, through all the doses (in unlimited growth, the precursor's) of the last cycle, or of most of the last ones where they swing. One usually is after some dose, so a real film may be impure. Growth doesn't count as self-limited where a longer dose of the precursor, or of a co-reactant with Al or Zn, was found to raise the deposit steeply, to several layers. All four functionals put every checked deposition from a halide, a carbonyl or RuO4 too far uphill, by about half of its enthalpy's mean size, so a lack of growth, or etching, may be false even where they agree. This model missed our pass mark against published processes (70% of each outcome right, and temperatures within 50 K, better than guessing their median and 75% in order). So did an earlier version, whose cases guided its changes. It ran at its own doses, on flat faces, and is fitted to no case, but wasn't built blind to any. Growth counted, self-limited or not, at any temperature that the paper tried, unless one foreign solid stayed favoured. The figures are rev-vdW-DF2's. Its new cases are too few for a pass. Of 6 processes that grew the metal, it grew it in 3, but all of those are just old cases with one more dose. In 6 that grew an oxide or a nitride, it grew no metal, but nothing else either. For 7 precursors, its temperatures of decomposition were a mean 219 K from the published ones (42% of the absolute temperature; +162 K with its sign), or 120 K (23%; +40 K) if their carbon can become graphite, against 85 K for guessing their median. Many of the published ones are only upper bounds, and one is disputed. On the old cases, which are no test of the changes, it grew the metal in 19 of the 24 that did (RPBE in 4, and rev-vdW-DF2 in 2 if every adsorbate crowds every other), and wrongly in 3 of the 11 that didn't. It was off by 78 K (16%; +58 K) in 18 lowest reported temperatures of growth, against 47 K for guessing, and by 267 K (50%; +255 K) in 8 of decomposition, or 126 K (24%; +37 K) with graphite, against 86 K. Temperatures outside 50 to 650 °C count as those ends, and without graphite 9 of the 15 precursors didn't decompose below 650 °C. Most of the processes that grew the metal burn the ligands of Ru, Rh or Ir, and none confirms the model's growth from a chloride, or of a silicide or an aluminide. The model also missed our pass mark on published processes for Co, Cu, Ni, Pt, W and four nitrides, with no silicide or aluminide among them. They were listed beforehand, but the model was then changed after runs on closely related cycles, and a few weren't calculated. In rev-vdW-DF2 it grew the metal in 13 of 15 that did (7 if every adsorbate crowds every other, and 4 in RPBE), though two of those were only a Cu precursor's own decomposition. The count stayed at 13 until more of nitrogen's steps were added, which made it 14, but that came after these results had been seen, so the gain is no test. It grew the metal in just 2 of 12 more that had been set aside as poorer tests. It grew a conducting nitride in 2 of 10 that did, and only from 450 °C. Of 28 that gave an oxide, another nitride or nothing, it wrongly grew the conductor in 11 (4 with that crowding), and nothing in 14. With O₂ or O₃ as the only co-reactant, all 12 processes of Co, Cu, Ni and W really gave oxides, but it gave the metal in 7. It was off by a mean 122 K (23% of the absolute temperature; +89 K with its sign) in 11 lowest reported temperatures of growth, most of all on the nitrides, against 79 K for guessing their median. In 11 temperatures of decomposition, many only bounds and none on Cu or Ni, it was off by 264 K (51%; +264 K), or 135 K (26%; +84 K) with graphite, against 66 K. Those figures count as 650 °C the 2 that didn't grow below that, and the 7 that didn't decompose (1 with graphite)."], "members": [{"member": "Al₃Ti(110)", "note": "No temperature can be given in RPBE. Any metal from the precursor by itself grows at this compound face's rates, though it would soon cover the face, so such growth may be false. The precursor's carbon has no sink in the model's main runs, so any that stays shuts the face, and limits the growth by assumption. A lack of deposition by the precursor alone, or a window's upper end, is therefore no sign that it's stable. In the other limit, if its carbon can also become graphite with no barrier, which may be too easy, the precursor alone first goes on depositing at 300 °C in rev-vdW-DF2. Only bare C atoms and chains become graphite, so any other fragments can jam the face, and delay that by over 100 K. Near or below the simulated amounts of C*, DFT's layers rebuild the face or react, so their saturation is unsure, and a real face may go on reacting.", "rev-vdW-DF2": 573.0, "r²SCAN+rVV10": 598.0, "optB88-vdW": 573.0}, {"member": "γ-TiAl(110)", "note": "No temperature can be given in RPBE. With shared crowding, 623 K. Any metal from the precursor by itself grows at this compound face's rates, though it would soon cover the face, so such growth may be false. The precursor's carbon has no sink in the model's main runs, so any that stays shuts the face, and limits the growth by assumption. A lack of deposition by the precursor alone, or a window's upper end, is therefore no sign that it's stable. In the other limit, if its carbon can also become graphite with no barrier, which may be too easy, the precursor alone first goes on depositing at 400 °C in rev-vdW-DF2. Only bare C atoms and chains become graphite, so any other fragments can jam the face, and delay that by over 100 K. Near or below the simulated amounts of C*, DFT's layers rebuild the face or react, so their saturation is unsure, and a real face may go on reacting.", "rev-vdW-DF2": 673.0, "r²SCAN+rVV10": 798.0, "optB88-vdW": 648.0}], "agreement": {"margin": 25.0, "all methods": {"on_each_member's_sign": {"agree": 2, "disagree": 0}, "on_each_pair's_order": {"agree": 1, "disagree": 0}}, "r²SCAN+rVV10 against rev-vdW-DF2": {"on_each_member's_sign": {"agree": 2, "disagree": 0}, "on_each_pair's_order": {"agree": 1, "disagree": 0}, "mean_difference": 75.0, "mean_absolute_difference_as_percent_of_the_mean_size": 12.0, "mean_absolute_difference_in_changes_between_members_as_percent_of_their_mean_size": 100.0}, "optB88-vdW against rev-vdW-DF2": {"on_each_member's_sign": {"agree": 2, "disagree": 0}, "on_each_pair's_order": {"agree": 1, "disagree": 0}, "mean_difference": -12.5, "mean_absolute_difference_as_percent_of_the_mean_size": 2.0, "mean_absolute_difference_in_changes_between_members_as_percent_of_their_mean_size": 25.0}}}, {"quantity": "the width of the film's window of self-limited growth up to 400 °C, in K (25 for each temperature in it)", "methods_and_checks": ["Our own mean-field simulations of thermal ALD on one face of the film, every 25 °C from 50 to 650 °C, with rate constants from plane-wave DFT: rev-vdW-DF2's structures and vibrations, and each functional's single points. Doses are 10 Pa of the precursor for 2 s and 100 Pa of each co-reactant for 10 s. optB88-vdW is close kin to rev-vdW-DF2, and RPBE has no dispersion, which can give a molecule a false barrier to landing. The model has only the film's own surface and buries free carbon only where a quantity says so, so it can miss the decomposition that ends a real window. It assumes that by-products never return, so that an uphill cycle can run, that a dose of Si or B limits itself, and that just one layer of a compound film can react in a cycle, and mixes freely. It also assumes that H and a co-reactant's own species don't crowd the precursor's, though in DFT's layers they do. Many windows rest on that, so a note gives rev-vdW-DF2's value with shared crowding where it differs. Each cycle has its own list of steps, whose choice can change a carbon-bearing precursor's growth hundreds of times, and decide whether there is any. A full layer can jam, since a step's products need their whole size in it, which can give a false lack of growth. Growth can be very sensitive to those sizes: making one residue 7% smaller cut one cycle's a hundredfold, and giving fragments that differ only in H their own sizes, in place of one, moved some onsets by over 200 K, in several functionals alike. Growth counts as the film's where it's near its composition, the precursor doesn't go on depositing with its residues, and no one foreign solid stays favoured, with over one atom a nm² of its foreign elements on the face, through all the doses (in unlimited growth, the precursor's) of the last cycle, or of most of the last ones where they swing. One usually is after some dose, so a real film may be impure. Growth doesn't count as self-limited where a longer dose of the precursor, or of a co-reactant with Al or Zn, was found to raise the deposit steeply, to several layers. All four functionals put every checked deposition from a halide, a carbonyl or RuO4 too far uphill, by about half of its enthalpy's mean size, so a lack of growth, or etching, may be false even where they agree. This model missed our pass mark against published processes (70% of each outcome right, and temperatures within 50 K, better than guessing their median and 75% in order). So did an earlier version, whose cases guided its changes. It ran at its own doses, on flat faces, and is fitted to no case, but wasn't built blind to any. Growth counted, self-limited or not, at any temperature that the paper tried, unless one foreign solid stayed favoured. The figures are rev-vdW-DF2's. Its new cases are too few for a pass. Of 6 processes that grew the metal, it grew it in 3, but all of those are just old cases with one more dose. In 6 that grew an oxide or a nitride, it grew no metal, but nothing else either. For 7 precursors, its temperatures of decomposition were a mean 219 K from the published ones (42% of the absolute temperature; +162 K with its sign), or 120 K (23%; +40 K) if their carbon can become graphite, against 85 K for guessing their median. Many of the published ones are only upper bounds, and one is disputed. On the old cases, which are no test of the changes, it grew the metal in 19 of the 24 that did (RPBE in 4, and rev-vdW-DF2 in 2 if every adsorbate crowds every other), and wrongly in 3 of the 11 that didn't. It was off by 78 K (16%; +58 K) in 18 lowest reported temperatures of growth, against 47 K for guessing, and by 267 K (50%; +255 K) in 8 of decomposition, or 126 K (24%; +37 K) with graphite, against 86 K. Temperatures outside 50 to 650 °C count as those ends, and without graphite 9 of the 15 precursors didn't decompose below 650 °C. Most of the processes that grew the metal burn the ligands of Ru, Rh or Ir, and none confirms the model's growth from a chloride, or of a silicide or an aluminide. The model also missed our pass mark on published processes for Co, Cu, Ni, Pt, W and four nitrides, with no silicide or aluminide among them. They were listed beforehand, but the model was then changed after runs on closely related cycles, and a few weren't calculated. In rev-vdW-DF2 it grew the metal in 13 of 15 that did (7 if every adsorbate crowds every other, and 4 in RPBE), though two of those were only a Cu precursor's own decomposition. The count stayed at 13 until more of nitrogen's steps were added, which made it 14, but that came after these results had been seen, so the gain is no test. It grew the metal in just 2 of 12 more that had been set aside as poorer tests. It grew a conducting nitride in 2 of 10 that did, and only from 450 °C. Of 28 that gave an oxide, another nitride or nothing, it wrongly grew the conductor in 11 (4 with that crowding), and nothing in 14. With O₂ or O₃ as the only co-reactant, all 12 processes of Co, Cu, Ni and W really gave oxides, but it gave the metal in 7. It was off by a mean 122 K (23% of the absolute temperature; +89 K with its sign) in 11 lowest reported temperatures of growth, most of all on the nitrides, against 79 K for guessing their median. In 11 temperatures of decomposition, many only bounds and none on Cu or Ni, it was off by 264 K (51%; +264 K), or 135 K (26%; +84 K) with graphite, against 66 K. Those figures count as 650 °C the 2 that didn't grow below that, and the 7 that didn't decompose (1 with graphite)."], "members": [{"member": "Al₃Ti(110)", "note": "Any metal from the precursor by itself grows at this compound face's rates, though it would soon cover the face, so such growth may be false. The precursor's carbon has no sink in the model's main runs, so any that stays shuts the face, and limits the growth by assumption. A lack of deposition by the precursor alone, or a window's upper end, is therefore no sign that it's stable. In the other limit, if its carbon can also become graphite with no barrier, which may be too easy, the precursor alone first goes on depositing at 300 °C in rev-vdW-DF2. Only bare C atoms and chains become graphite, so any other fragments can jam the face, and delay that by over 100 K. Near or below the simulated amounts of C*, DFT's layers rebuild the face or react, so their saturation is unsure, and a real face may go on reacting.", "rev-vdW-DF2": 0.0, "r²SCAN+rVV10": 0.0, "optB88-vdW": 0.0, "RPBE": 0.0}, {"member": "γ-TiAl(110)", "note": "Any metal from the precursor by itself grows at this compound face's rates, though it would soon cover the face, so such growth may be false. The precursor's carbon has no sink in the model's main runs, so any that stays shuts the face, and limits the growth by assumption. A lack of deposition by the precursor alone, or a window's upper end, is therefore no sign that it's stable. In the other limit, if its carbon can also become graphite with no barrier, which may be too easy, the precursor alone first goes on depositing at 400 °C in rev-vdW-DF2. Only bare C atoms and chains become graphite, so any other fragments can jam the face, and delay that by over 100 K. Near or below the simulated amounts of C*, DFT's layers rebuild the face or react, so their saturation is unsure, and a real face may go on reacting.", "rev-vdW-DF2": 0.0, "r²SCAN+rVV10": 0.0, "optB88-vdW": 0.0, "RPBE": 0.0}], "agreement": {"margin": 25.0, "all methods but RPBE": {"on_each_member's_sign": {"agree": 0, "disagree": 0, "too_close_to_tell": 2}, "on_each_pair's_order": {"agree": 0, "disagree": 0, "too_close_to_tell": 1}}, "all methods": {"on_each_member's_sign": {"agree": 0, "disagree": 0, "too_close_to_tell": 2}, "on_each_pair's_order": {"agree": 0, "disagree": 0, "too_close_to_tell": 1}}, "r²SCAN+rVV10 against rev-vdW-DF2": {"on_each_member's_sign": {"agree": 0, "disagree": 0, "too_close_to_tell": 2}, "on_each_pair's_order": {"agree": 0, "disagree": 0, "too_close_to_tell": 1}, "mean_difference": 0.0, "mean_absolute_difference_as_percent_of_the_mean_size": null, "mean_absolute_difference_in_changes_between_members_as_percent_of_their_mean_size": null}, "optB88-vdW against rev-vdW-DF2": {"on_each_member's_sign": {"agree": 0, "disagree": 0, "too_close_to_tell": 2}, "on_each_pair's_order": {"agree": 0, "disagree": 0, "too_close_to_tell": 1}, "mean_difference": 0.0, "mean_absolute_difference_as_percent_of_the_mean_size": null, "mean_absolute_difference_in_changes_between_members_as_percent_of_their_mean_size": null}, "RPBE against rev-vdW-DF2": {"on_each_member's_sign": {"agree": 0, "disagree": 0, "too_close_to_tell": 2}, "on_each_pair's_order": {"agree": 0, "disagree": 0, "too_close_to_tell": 1}, "mean_difference": 0.0, "mean_absolute_difference_as_percent_of_the_mean_size": null, "mean_absolute_difference_in_changes_between_members_as_percent_of_their_mean_size": null}}}]}